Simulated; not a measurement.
{"material": "I-42d SiO₂(100) on F-43m InP(110)", "family": "junctions of semiconductors and insulators", "design": {"substrate": "InP", "film": "SiO2 I-42d", "fit": 1}, "method": "One abrupt interface between two stoichiometric slabs in vacuum, at 0 K, with the film strained to the substrate. Indices are on the axes of each space group's standard setting. Each crystal was relaxed beforehand in r²SCAN+rVV10 in VASP. The learned potential PET-MAD ranked its faces and endings, and with D3 chose the arrangement, and but for magnetic metals and some other magnets set the film's thinning and inner displacements and each slab's far face, which DFT holds as they are. r²SCAN+rVV10 in our DFT code (PAW, 480 eV, dipole correction) relaxed up to 6 Å on each side of the interface, and the same atoms of each slab alone, for up to three pairs of endings. The values are those of the pair with the highest work of separation less the cost of its two cuts, which is the potential's less what the bare slabs gain in DFT. That pair's bare film is then compared, by its shape, with a table, made once beforehand, of the substrates that this library's calculations relaxed for the same cut of its face. Here the most like of them lies clearly above the lowest in a cell that tiles this one, of those with no more paired anions. So the film is also started from that lowest slab, strained to fit, and relaxed and run in the same way as the search's. It ends 1.03 J/m² lower, so the work of separation, the film's bare levels and the dipole are that film's. The field that carries the film's band edges to the interface in the joined cell is still fitted with the search's own film. Band edges are those of the unstrained bulk crystals in HSE06, plus any spin–orbit shift, lined up by the atoms' potentials in each slab's middle, and followed to the interface along any field there. The spin–orbit shifts of InP are from r²SCAN in VASP.", "check_against_measurements": {"summary": "The valence offsets were compared with published measurements on 103 pairs, whatever face was measured, and the conduction offsets on 40, many of them derived from measured gaps. They were 0.91 and 0.93 eV off (root mean square). Half of the valence offsets were within 0.38 eV, but 19 missed by over 1 eV, and the worst by 3.9 eV. Sorted afterwards, those with a face that is said to be made neutral by a partly filled plane, or with a warning of a field, did no better than predicting no change, and those with a gap of over 6 eV were about 1.2 eV off. The work and the dipole are unchecked. About a fifth of the library was added after this comparison: most of its magnets, ordered alloys and semimetals, every crystal of over 24 atoms, and those with Pr, Nd or a noble gas.", "properties": {"valence offset": {"bar": "missed, with a mean error in a change of 0.92 eV, against a bar of 0.35 and 1.76 for predicting no change", "least_change_taken_as_resolved": "0.95 eV"}, "conduction offset": {"bar": "missed, with a mean error in a change of 0.70 eV, against a bar of 0.35 and 1.42 for predicting no change", "least_change_taken_as_resolved": "0.95 eV"}}}, "known_limit": "Our DFT code often warns that a k-mesh, which is shifted off Γ, lacks the crystal's symmetry. For 107 bulk crystals with that warning, the HSE06 gaps were within 0.1 eV of VASP's. Its effect on the slabs is untested.", "warnings": ["Nothing tests how far the two crystals would react in time, or whether this interface could be grown. Other faces, endings or oxygen contents can give very different values."], "caution": "Some of these results are doubtful; see the notes after them.", "substrate": {"formula": "InP", "space_group": "F-43m", "lattice_lengths_A": [5.886, 5.886, 5.886], "face": "(110)", "cells_in_the_ending": 1, "outer_planes_before_relaxing": "InP, InP at 2.1 Å", "on_the_relaxed_bare_face": "each element's outermost atom lies at a depth of 0.0 Å for P and 0.7 Å for In", "hse06_gap_eV": 1.38, "r2scan_rvv10_gap_without_spin_orbit_coupling_eV": 1.06, "spin_orbit_coupling_included": true, "bare_ionisation_energy_eV": 5.61, "bare_electron_affinity_eV": 4.23}, "film": {"formula": "SiO2", "space_group": "I-42d", "lattice_lengths_A": [4.886, 4.886, 7.298], "face": "(100)", "cells_in_the_ending": 1, "outer_planes_before_relaxing": "O, O at 0.7 Å, Si₂ at 1.2 Å, O at 1.7 Å (the cut goes through a plane of O₂, and leaves it partly filled, with O)", "on_the_relaxed_bare_face": "each element's outermost atom lies at a depth of 0.0 Å for O and 1.1 Å for Si", "note": "The lattice lengths are the unstrained crystal's, and the bare levels the strained film's.", "hse06_gap_eV": 7.83, "r2scan_rvv10_gap_without_spin_orbit_coupling_eV": 6.53, "spin_orbit_coupling_included": false, "bare_ionisation_energy_eV": 9.72, "bare_electron_affinity_eV": 1.9}, "fit": "2 cells of SiO₂(100) on 3 of InP(110), with [001] along [1-1-2], in 73.5 Å² and 162 atoms; the film is strained by +4.3% and −1.2% in the plane and +1.1% along its normal", "values": {"valence_offset_eV": -3.9, "conduction_offset_eV": 2.55, "work_of_separation_J_per_m2": 0.58, "shortest_distance_across_A": 1.68, "interface_dipole_eV": 0.21, "alignment": "straddling (type I), with the lower conduction edge in InP and the higher valence edge in InP"}, "standard_errors": {}, "definitions": {"valence_offset_eV": "The film's valence edge less the substrate's.", "conduction_offset_eV": "The film's conduction edge less the substrate's.", "work_of_separation_J_per_m2": "The energy to part the interface into two relaxed slabs, with the film still strained.", "shortest_distance_across_A": "The shortest distance between an atom of the substrate and one of the film.", "interface_dipole_eV": "How far joining raises the film's levels against the substrate's, from where a common vacuum level puts them."}, "search": ["the learned potential PET-MAD, with D3's dispersion, relaxed 32 placings, and has a work of separation of 1.59 J/m² for this one, against its own bare slabs", "InP ends, before relaxing and in one cell of its face, in InP, InP at 2.1 Å", "SiO₂ ends, before relaxing and in one cell of its face, in O, O at 0.7 Å, Si₂ at 1.2 Å, O at 1.7 Å (the cut goes through a plane of O₂, and leaves it partly filled, with O)"], "other_endings": [], "bonding": "shortest distance across 1.68 Å (O–P, the film's atom first); contacts within 1.17 times their covalent radii and 0.7 Å of both atoms' shortest: O–P 1.4 per nm² at 1.68 Å, O–In 2.7 per nm² at 2.19–2.41 Å, Si–P 1.4 per nm² at 2.23 Å, Si–In 1.4 per nm² at 2.72 Å", "structure": {"cell_A": [[4.162, 5.886, 0.0], [-8.324, 5.886, 0.0], [0.0, 0.0, 56.0]], "symbols": "In P In P In P In P In P In P In P In P In P In P In P In P In P In P In P In P In P In P In P In P In P In P In P In P In P In P In P In P In P In P In P In P In P O O Si Si O O O O Si Si O O O O Si Si O O O O Si Si O O O O Si Si O O O O Si Si O O O O Si Si O O O O Si Si O O O O Si Si O O O O Si Si O O O O Si Si O O O O Si Si O O O O Si Si O O O O Si Si O O O O Si Si O O O O Si Si O O", "substrate_atoms": 66, "positions_from_the_learned_potential_A": [[-4.16, 5.47, 7.77], [-2.08, 10.12, 7.11], [-2.08, 8.82, 9.33], [-4.16, 7.35, 9.43], [-4.16, 5.87, 11.52], [-2.08, 10.27, 11.46], [-2.08, 8.83, 13.57], [-4.16, 7.36, 13.57], [-4.16, 5.89, 15.65], [-2.08, 10.3, 15.65], [-2.08, 8.83, 17.73], [-4.16, 7.36, 17.73], [-4.16, 5.89, 19.81], [-2.08, 10.3, 19.81], [-2.08, 8.83, 21.89], [-4.16, 7.36, 21.89], [-4.21, 5.89, 23.96], [-2.1, 10.27, 23.96], [-2.14, 8.77, 26.02], [-4.25, 7.35, 26.04], [-4.4, 5.54, 27.81], [-2.08, 9.77, 28.3], [-4.16, 11.35, 7.77], [2.08, 4.23, 7.11], [-6.24, 8.82, 9.33], [0.0, 1.47, 9.43], [-4.16, 11.75, 11.52], [2.08, 4.38, 11.46], [2.08, 2.94, 13.57], [0.0, 1.47, 13.57], [0.0, 0.0, 15.65], [2.08, 4.41, 15.65], [2.08, 2.94, 17.73], [0.0, 1.47, 17.73], [0.0, 0.0, 19.81], [2.08, 4.41, 19.81], [2.08, 2.94, 21.89], [0.0, 1.47, 21.89], [-8.29, 5.91, 23.98], [2.12, 4.41, 24.03], [2.1, 3.12, 26.28], [0.11, 1.52, 26.06], [-7.83, 5.79, 28.01], [2.15, 4.96, 28.26], [-0.0, 5.47, 7.77], [-2.08, 4.23, 7.11], [-2.08, 2.93, 9.33], [0.0, 7.35, 9.43], [0.0, 5.87, 11.52], [-2.08, 4.38, 11.46], [-2.08, 2.94, 13.57], [-0.0, 7.36, 13.57], [0.0, 5.89, 15.65], [-2.08, 4.41, 15.65], [-2.08, 2.94, 17.73], [-0.0, 7.36, 17.73], [0.0, 5.89, 19.81], [-2.08, 4.41, 19.81], [-2.08, 2.94, 21.89], [-0.0, 7.36, 21.89], [0.02, 5.83, 23.95], [-2.1, 4.43, 23.93], [-2.07, 2.8, 25.89], [-0.04, 7.34, 25.98], [-0.25, 6.27, 28.27], [-2.07, 4.39, 27.84], [-1.45, 7.15, 48.89], [2.36, 6.87, 48.13], [2.81, 5.25, 47.8], [-2.42, 2.12, 47.26], [0.26, 8.47, 47.23], [-1.43, 2.99, 46.39], [2.01, 5.1, 46.36], [-1.87, 5.49, 45.61], [-1.3, 4.06, 45.14], [-2.35, 6.98, 45.17], [0.25, 4.05, 44.74], [-1.44, 7.4, 43.91], [-2.21, 3.52, 43.93], [2.33, 6.94, 43.13], [-1.3, 8.42, 42.67], [-2.36, 2.51, 42.67], [0.25, 8.42, 42.21], [-1.44, 2.98, 41.44], [1.94, 5.01, 41.43], [-1.83, 5.47, 40.66], [-1.3, 4.01, 40.2], [1.8, 3.98, 40.2], [0.25, 4.0, 39.74], [-1.44, 7.4, 38.97], [-2.22, 3.54, 38.96], [2.33, 6.94, 38.19], [-1.3, 8.42, 37.73], [-2.36, 2.51, 37.73], [0.25, 8.42, 37.26], [-1.44, 2.98, 36.5], [1.94, 5.01, 36.49], [-1.83, 5.47, 35.72], [-1.3, 4.01, 35.26], [1.8, 3.98, 35.26], [0.25, 4.0, 34.79], [-1.51, 7.47, 34.0], [-2.22, 3.53, 34.03], [2.15, 6.84, 33.45], [-1.36, 8.42, 32.71], [-2.45, 2.41, 32.91], [0.21, 8.43, 32.36], [-1.51, 2.65, 31.62], [2.0, 5.15, 31.46], [-1.83, 5.22, 30.94], [-1.27, 3.75, 30.5], [1.88, 4.05, 30.29], [0.31, 3.66, 30.2], [-2.07, 3.33, 29.13], [2.71, 4.21, 48.89], [-1.8, 9.81, 48.13], [-1.35, 8.2, 47.8], [-6.58, 5.07, 47.26], [-3.9, 11.42, 47.23], [-5.59, 5.93, 46.39], [-2.15, 8.04, 46.36], [-6.03, 8.43, 45.61], [-5.47, 7.0, 45.14], [1.81, 4.03, 45.17], [-3.91, 7.0, 44.74], [2.72, 4.45, 43.91], [-6.38, 6.46, 43.93], [-1.83, 9.88, 43.13], [2.86, 5.48, 42.67], [-6.52, 5.46, 42.67], [-3.91, 11.36, 42.21], [-5.6, 5.93, 41.44], [-2.22, 7.95, 41.43], [-5.99, 8.41, 40.66], [-5.46, 6.95, 40.2], [-2.36, 6.93, 40.2], [-3.91, 6.94, 39.74], [2.73, 4.46, 38.97], [-6.38, 6.48, 38.96], [-1.83, 9.88, 38.19], [2.86, 5.48, 37.73], [-6.52, 5.46, 37.73], [-3.91, 11.36, 37.26], [-5.6, 5.93, 36.5], [-2.22, 7.95, 36.49], [-5.99, 8.41, 35.72], [-5.46, 6.95, 35.26], [-2.36, 6.93, 35.26], [-3.91, 6.93, 34.8], [2.7, 4.38, 33.96], [-6.35, 6.45, 34.01], [-1.93, 9.91, 32.97], [2.82, 5.5, 32.82], [-6.55, 5.55, 32.7], [-3.96, 11.52, 32.34], [-5.68, 6.16, 31.48], [-2.13, 7.79, 31.43], [-5.46, 8.71, 30.7], [-5.33, 7.15, 30.25], [-2.13, 6.69, 30.25], [-3.76, 6.73, 29.77], [-6.22, 6.96, 28.94]], "relaxed_positions_A": [[-4.16, 5.47, 7.77], [-2.08, 10.12, 7.11], [-2.08, 8.82, 9.33], [-4.16, 7.35, 9.43], [-4.16, 5.87, 11.52], [-2.08, 10.27, 11.46], [-2.08, 8.83, 13.57], [-4.16, 7.36, 13.57], [-4.16, 5.89, 15.65], [-2.08, 10.3, 15.65], [-2.08, 8.83, 17.73], [-4.16, 7.36, 17.73], [-4.16, 5.89, 19.81], [-2.08, 10.3, 19.81], [-2.08, 8.83, 21.89], [-4.16, 7.36, 21.89], [-4.21, 5.9, 23.96], [-2.1, 10.28, 23.96], [-2.13, 8.79, 26.03], [-4.25, 7.36, 26.06], [-4.37, 5.51, 27.79], [-2.06, 9.78, 28.33], [-4.16, 11.35, 7.77], [2.08, 4.23, 7.11], [-6.24, 8.82, 9.33], [0.0, 1.47, 9.43], [-4.16, 11.75, 11.52], [2.08, 4.38, 11.46], [2.08, 2.94, 13.57], [0.0, 1.47, 13.57], [0.0, 0.0, 15.65], [2.08, 4.41, 15.65], [2.08, 2.94, 17.73], [0.0, 1.47, 17.73], [0.0, 0.0, 19.81], [2.08, 4.41, 19.81], [2.08, 2.94, 21.89], [0.0, 1.47, 21.89], [-8.28, 5.91, 23.98], [2.13, 4.41, 24.04], [2.1, 3.13, 26.3], [0.12, 1.51, 26.07], [-7.83, 5.79, 28.02], [2.15, 4.99, 28.28], [-0.0, 5.47, 7.77], [-2.08, 4.23, 7.11], [-2.08, 2.93, 9.33], [0.0, 7.35, 9.43], [0.0, 5.87, 11.52], [-2.08, 4.38, 11.46], [-2.08, 2.94, 13.57], [0.0, 7.36, 13.57], [0.0, 5.89, 15.65], [-2.08, 4.41, 15.65], [-2.08, 2.94, 17.73], [0.0, 7.36, 17.73], [0.0, 5.89, 19.81], [-2.08, 4.41, 19.81], [-2.08, 2.94, 21.89], [0.0, 7.36, 21.89], [0.02, 5.82, 23.95], [-2.11, 4.42, 23.94], [-2.06, 2.78, 25.88], [-0.05, 7.33, 25.99], [-0.29, 6.29, 28.29], [-2.05, 4.35, 27.84], [-1.46, 7.15, 48.89], [2.35, 6.86, 48.13], [2.8, 5.25, 47.81], [-2.43, 2.12, 47.26], [0.25, 8.47, 47.24], [-1.44, 2.98, 46.39], [2.0, 5.09, 46.36], [-1.87, 5.48, 45.61], [-1.31, 4.05, 45.14], [-2.36, 6.97, 45.18], [0.24, 4.05, 44.74], [-1.45, 7.39, 43.91], [-2.22, 3.51, 43.93], [2.32, 6.93, 43.13], [-1.31, 8.42, 42.67], [-2.37, 2.51, 42.67], [0.25, 8.41, 42.21], [-1.44, 2.98, 41.44], [1.94, 5.0, 41.44], [-1.84, 5.46, 40.66], [-1.31, 4.0, 40.2], [1.8, 3.98, 40.2], [0.25, 4.0, 39.74], [-1.44, 7.39, 38.97], [-2.23, 3.53, 38.97], [2.32, 6.93, 38.19], [-1.31, 8.42, 37.73], [-2.37, 2.51, 37.73], [0.25, 8.41, 37.27], [-1.44, 2.98, 36.5], [1.94, 5.0, 36.49], [-1.84, 5.46, 35.72], [-1.31, 4.0, 35.26], [1.8, 3.98, 35.26], [0.24, 4.0, 34.8], [-1.52, 7.48, 34.01], [-2.23, 3.52, 34.04], [2.14, 6.83, 33.46], [-1.37, 8.42, 32.71], [-2.45, 2.4, 32.9], [0.2, 8.42, 32.37], [-1.51, 2.64, 31.63], [1.97, 5.14, 31.48], [-1.82, 5.19, 30.95], [-1.27, 3.73, 30.5], [1.88, 4.04, 30.28], [0.31, 3.62, 30.2], [-2.08, 3.3, 29.14], [2.7, 4.2, 48.89], [-1.81, 9.81, 48.13], [-1.36, 8.19, 47.81], [-6.59, 5.06, 47.26], [-3.91, 11.41, 47.24], [-5.6, 5.92, 46.39], [-2.16, 8.04, 46.36], [-6.04, 8.43, 45.61], [-5.47, 7.0, 45.14], [1.81, 4.03, 45.18], [-3.92, 6.99, 44.74], [2.71, 4.45, 43.91], [-6.38, 6.45, 43.93], [-1.84, 9.88, 43.13], [2.86, 5.48, 42.67], [-6.53, 5.45, 42.67], [-3.92, 11.35, 42.21], [-5.6, 5.92, 41.44], [-2.23, 7.95, 41.44], [-6.0, 8.4, 40.66], [-5.47, 6.95, 40.2], [-2.37, 6.92, 40.2], [-3.92, 6.94, 39.74], [2.72, 4.45, 38.97], [-6.39, 6.48, 38.97], [-1.84, 9.88, 38.19], [2.86, 5.48, 37.73], [-6.53, 5.45, 37.73], [-3.92, 11.35, 37.27], [-5.6, 5.92, 36.5], [-2.23, 7.95, 36.49], [-6.0, 8.4, 35.72], [-5.47, 6.95, 35.26], [-2.37, 6.92, 35.26], [-3.92, 6.93, 34.82], [2.7, 4.37, 33.97], [-6.36, 6.44, 34.02], [-1.93, 9.91, 32.97], [2.81, 5.49, 32.81], [-6.56, 5.55, 32.69], [-3.97, 11.52, 32.35], [-5.69, 6.18, 31.49], [-2.15, 7.77, 31.46], [-5.44, 8.72, 30.71], [-5.32, 7.16, 30.25], [-2.12, 6.67, 30.26], [-3.75, 6.72, 29.79], [-6.24, 6.98, 28.95]], "largest_force_eV_per_A": 0.029}, "notes_on_the_results": {"warnings": ["Alone, the slab of SiO₂ has states deep in its gap, as a face that isn't fully reconstructed does. Its bare levels, the dipole and the work may therefore be far from a real surface's, and so may the line-up where the crystals hardly bond.", "Alone, the slab of SiO₂ has rearranged, moving an atom of O by 2.1 Å. Its bare levels are that slab's, and the work is measured against it.", "The joined cell is the search's own, and wasn't started again from the lower bare film, so it may not be the lowest. A lower one would have a higher work, and could have another line-up and dipole.", "The comparison with measurements had each search's own bare slabs and joined cell, so it doesn't test a work that is found this way."]}, "run_times": ["structure search with the learned potential PET-MAD and D3 (162 atoms): 376 s on 16 vCPUs (AMD EPYC).", "r²SCAN+rVV10 potentials and edges of a bulk crystal in our DFT code, 2 runs (2 to 6 atoms): 6 to 13 s each on 16 vCPUs (AMD EPYC, Intel Xeon).", "HSE06 band edges of a bulk crystal in our DFT code, 2 runs (2 to 6 atoms): 8 to 19 s each on 16 vCPUs (AMD EPYC, Intel Xeon).", "r²SCAN+rVV10 relaxation of a slab in our DFT code, 3 runs (66 to 162 atoms): 52 to 454 s each on 16 vCPUs (AMD EPYC, Intel Xeon).", "r²SCAN+rVV10 single point of a slab in our DFT code, 3 runs (66 to 162 atoms): 30 to 172 s each on 16 vCPUs (AMD EPYC).", "r²SCAN+rVV10 relaxation of the film that starts from the table's slab in our DFT code (96 atoms): 120 s on 16 vCPUs (Intel Xeon).", "r²SCAN+rVV10 single point of the film that starts from the table's slab in our DFT code (96 atoms): 52 s on 16 vCPUs (Intel Xeon).", "HSE06 band edges of InP, at listed points and over the zone, in our DFT code (2 atoms): 7 s on 16 vCPUs (AMD EPYC).", "HSE06 band edges of SiO₂, at listed points and over the zone, in our DFT code (6 atoms): 9 s on 16 vCPUs (AMD EPYC)."]}